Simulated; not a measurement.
{"material": "P6₃/mmc Zr(0001) on Pnma LaYO₃(100)", "family": "metals on semiconductors and insulators", "design": {"substrate": "LaYO3", "film": "Zr", "fit": 1}, "method": "One abrupt interface between two stoichiometric slabs in vacuum, at 0 K, with the film strained to the substrate. Indices are on the axes of each space group's standard setting. Each crystal was relaxed beforehand in r²SCAN+rVV10 in VASP. The learned potential PET-MAD ranked its faces and endings, and with D3 chose the arrangement, and but for magnetic metals and some other magnets set the film's thinning and inner displacements and each slab's far face, which DFT holds as they are. r²SCAN+rVV10 in our DFT code (PAW, 480 eV, dipole correction) relaxed up to 6 Å on each side of the interface, and the same atoms of each slab alone, for up to three pairs of endings. The values are those of the pair with the highest work of separation less the cost of its two cuts, which is the potential's less what the bare slabs gain in DFT. Band edges are those of the unstrained bulk crystals in HSE06, plus any spin–orbit shift from r²SCAN in VASP, lined up by the atoms' potentials in each slab's middle, and followed to the interface along any field there.", "check_against_measurements": {"summary": "The barriers were compared with published measurements on 249 pairs, whatever face was measured and with a pair's two barriers related by its measured gap, and were 0.45 eV off for electrons and 0.53 for holes (root mean square), with the largest misses on wide gaps. Their differences between two substrates under one metal beat predicting none, though for electrons only narrowly without the gaps of over 5 eV, but those between two metals on one substrate didn't: they were 0.44 eV off against 0.38, though 70% of those measured at 0.2 eV or more had the right sign. The works were compared with those of 62 pairs, mostly from liquid drops on ceramics or glass and then raised by 28% (the median by which the solid metals' calculated surface energies exceed their liquids' measured surface tensions), and were 0.76 J/m² too high on average, most of all on nitrides, SiC and diamond, and their differences were worse than predicting none (1.04 against 0.54 J/m²). The dipole is unchecked. Where two metals' barriers were calculated to differ by 0.65 eV or more, the measured difference was typically a third of that, so a ranking of metals is the calculation's, and may not hold in real contacts. The 25 electron barriers that were calculated at 0.6 eV or less, with 1.5 eV or more for holes, were 0.5 eV too low on average. About a fifth of the library was added after this comparison: most of its magnets, ordered alloys and semimetals, every crystal of over 24 atoms, and those with Pr, Nd or a noble gas. Eleven electron barriers with those metals, seven of them Cr's, were then 0.77 eV off, or 0.43 without Cr on BN, which was 2.2 eV too low. Three more were stopped unfinished.", "properties": {"electron barrier": {"bar": "missed, with an error in a change of substrate of 0.63 eV, against a bar of 0.40 and 1.31 for predicting no change", "least_change_taken_as_resolved": "0.65 eV"}, "hole barrier": {"bar": "missed, with an error in a change of substrate of 0.80 eV, against a bar of 0.40 and 1.71 for predicting no change", "least_change_taken_as_resolved": "0.8 eV"}}, "failed": {"a barrier's change between two metals on one substrate": "an error of 0.44 eV, against a bar of 0.40 and 0.38 for predicting no change", "work of separation": "an error in a change of 1.04 J/m², against a bar of 0.45 and 0.54 for predicting no change"}}, "known_limit": "Against measurements of liquid metals on crystals with a gap, this method's works of separation did worse than predicting no change. They are those of ideal, clean faces, and can be many times the measured ones, above all on diamond, SiC and nitrides.", "warnings": ["Nothing tests how far the two crystals would react in time, or whether this interface could be grown. Other faces, endings or oxygen contents can give very different values."], "caution": "Some of these results are doubtful; see the notes after them.", "substrate": {"formula": "LaYO3", "space_group": "Pnma", "lattice_lengths_A": [6.075, 8.487, 5.868], "face": "(100)", "cells_in_the_ending": 1, "outer_planes_before_relaxing": "O₂, LaO at 0.8 Å, Y₂ at 1.2 Å, LaO at 1.5 Å", "on_the_relaxed_bare_face": "each element's outermost atom lies at a depth of 0.0 Å for O, 0.7 Å for La and 0.8 Å for Y", "hse06_gap_eV": 6.36, "r2scan_rvv10_gap_without_spin_orbit_coupling_eV": 4.99, "spin_orbit_coupling_included": true, "bare_ionisation_energy_eV": 6.53, "bare_electron_affinity_eV": 0.17}, "film": {"formula": "Zr", "space_group": "P6_3/mmc", "lattice_lengths_A": [3.236, 3.236, 5.14], "face": "(0001)", "cells_in_the_ending": 1, "outer_planes_before_relaxing": "Zr, Zr at 2.6 Å", "note": "The lattice lengths are the unstrained crystal's, and the bare levels the strained film's.", "bare_work_function_eV": 4.39}, "fit": "11 cells of Zr(0001) on 2 of LaYO₃(100), with [5-4-10] along [010], in 99.6 Å² and 175 atoms; the film is strained by +2.7% and −2.8% in the plane and −0.2% along its normal", "values": {"electron_barrier_eV": 1.63, "hole_barrier_eV": 4.73, "work_of_separation_J_per_m2": 2.0, "shortest_distance_across_A": 2.06, "interface_dipole_eV": 2.59}, "standard_errors": {}, "definitions": {"electron_barrier_eV": "The substrate's conduction edge less the Fermi level.", "hole_barrier_eV": "The Fermi level less the substrate's valence edge.", "work_of_separation_J_per_m2": "The energy to part the interface into two relaxed slabs, with the film still strained.", "shortest_distance_across_A": "The shortest distance between an atom of the substrate and one of the film.", "interface_dipole_eV": "How far joining raises the film's levels against the substrate's, from where a common vacuum level puts them."}, "search": ["the learned potential PET-MAD, with D3's dispersion, relaxed 32 placings, and has a work of separation of 2.17 J/m² for this one", "LaYO₃ ends, before relaxing and in one cell of its face, in O₂, LaO at 0.8 Å, Y₂ at 1.2 Å, LaO at 1.5 Å", "Zr ends, before relaxing and in one cell of its face, in Zr, Zr at 2.6 Å"], "other_endings": [], "bonding": "shortest distance across 2.06 Å (Zr–O, the film's atom first); contacts within 1.17 times their covalent radii and 0.7 Å of both atoms' shortest: Zr–O 10.0 per nm² at 2.06–2.45 Å, Zr–La 3.0 per nm² at 3.36–4.00 Å, Zr–Y 1.0 per nm² at 3.43 Å", "structure": {"cell_A": [[0.0, 8.487, 0.0], [-11.735, 0.0, 0.0], [0.0, 0.0, 43.2]], "symbols": "O O O La Y Y La O O O O O O La Y Y La O O O O O O La Y Y La O O O O O O La Y Y La O O O O O O La Y Y La O O O O O O La Y Y La O O O O O O La Y Y La O O O O O O La Y Y La O O O O O O La Y Y La O O O O O O La Y Y La O O O O O O La Y Y La O O O O O O La Y Y La O O O Zr Zr Zr Zr Zr Zr Zr Zr Zr Zr Zr Zr Zr Zr Zr Zr Zr Zr Zr Zr Zr Zr Zr Zr Zr Zr Zr Zr Zr Zr Zr Zr Zr Zr Zr Zr Zr Zr Zr Zr Zr Zr Zr Zr Zr Zr Zr Zr Zr Zr Zr Zr Zr Zr Zr", "substrate_atoms": 120, "positions_from_the_learned_potential_A": [[-0.75, 4.11, 7.05], [-0.75, 0.13, 7.05], [-3.59, 2.12, 7.52], [-5.92, 6.36, 7.7], [-2.77, 0.1, 7.91], [-2.77, 4.14, 7.91], [-11.67, 2.12, 8.01], [-2.29, 6.36, 8.12], [-4.6, 4.88, 9.08], [-4.6, 7.86, 9.07], [-1.86, 3.69, 9.79], [-1.86, 0.55, 9.79], [-5.1, 2.12, 10.46], [-3.07, 6.37, 10.55], [-5.84, 0.01, 10.87], [-5.84, 4.23, 10.87], [-2.85, 2.12, 11.23], [-0.72, 6.37, 11.17], [-4.06, 4.83, 12.07], [-4.06, 7.9, 12.07], [-1.13, 3.66, 12.75], [-1.13, 0.59, 12.75], [-3.7, 2.12, 13.57], [-5.77, 6.37, 13.63], [-2.93, 0.0, 13.93], [-2.93, 4.24, 13.93], [-0.09, 2.12, 14.23], [-2.17, 6.37, 14.29], [-4.74, 4.83, 15.11], [-4.74, 7.9, 15.11], [-1.81, 3.66, 15.79], [-1.81, 0.59, 15.79], [-5.1, 2.12, 16.6], [-3.03, 6.37, 16.67], [-5.87, 0.0, 16.97], [-5.87, 4.24, 16.97], [-2.84, 2.12, 17.27], [-0.76, 6.37, 17.33], [-4.06, 4.83, 18.15], [-4.06, 7.9, 18.15], [-1.13, 3.66, 18.83], [-1.13, 0.59, 18.83], [-3.59, 2.12, 19.86], [-5.76, 6.32, 19.7], [-2.94, 8.44, 19.98], [-2.93, 4.28, 20.0], [-11.66, 2.15, 20.08], [-2.15, 6.36, 20.41], [-4.79, 4.76, 21.22], [-4.7, 7.73, 21.35], [-2.07, 4.04, 22.13], [-2.04, 0.28, 22.02], [-5.28, 2.0, 22.57], [-2.88, 6.41, 22.76], [-5.97, 8.34, 23.1], [-5.97, 4.18, 22.98], [-3.06, 2.1, 23.0], [-0.37, 6.47, 23.43], [-4.57, 5.07, 24.65], [-3.92, 8.18, 24.65], [-6.62, 4.11, 7.05], [-6.62, 0.13, 7.05], [-9.45, 2.12, 7.52], [-0.05, 6.36, 7.7], [-8.63, 0.1, 7.91], [-8.63, 4.14, 7.91], [-5.81, 2.12, 8.01], [-8.16, 6.36, 8.12], [-10.47, 4.88, 9.08], [-10.47, 7.86, 9.07], [-7.73, 3.69, 9.79], [-7.73, 0.55, 9.79], [-10.96, 2.12, 10.46], [-8.94, 6.37, 10.55], [-11.71, 0.01, 10.87], [-11.7, 4.23, 10.87], [-8.71, 2.12, 11.23], [-6.59, 6.37, 11.17], [-9.93, 4.83, 12.07], [-9.93, 7.9, 12.07], [-6.99, 3.66, 12.75], [-6.99, 0.59, 12.75], [-9.56, 2.12, 13.57], [-11.64, 6.37, 13.63], [-8.8, 0.0, 13.93], [-8.8, 4.24, 13.93], [-5.96, 2.12, 14.23], [-8.04, 6.37, 14.29], [-10.61, 4.83, 15.11], [-10.61, 7.9, 15.11], [-7.68, 3.66, 15.79], [-7.68, 0.59, 15.79], [-10.97, 2.12, 16.6], [-8.89, 6.37, 16.67], [0.0, 0.0, 16.97], [0.0, 4.24, 16.97], [-8.71, 2.12, 17.27], [-6.63, 6.37, 17.33], [-9.93, 4.83, 18.15], [-9.93, 7.9, 18.15], [-6.99, 3.66, 18.83], [-6.99, 0.59, 18.83], [-9.44, 2.11, 19.68], [-11.63, 6.38, 19.66], [-8.76, 8.43, 19.96], [-8.78, 4.29, 19.99], [-5.97, 2.14, 20.25], [-8.03, 6.34, 20.44], [-10.69, 4.81, 21.11], [-10.61, 7.97, 21.19], [-7.59, 3.48, 21.72], [-7.77, 0.33, 22.0], [-11.21, 2.19, 22.39], [-9.1, 6.53, 22.75], [-0.09, 0.16, 22.98], [-0.05, 4.26, 23.07], [-8.92, 2.13, 23.1], [-6.83, 6.19, 23.47], [-9.65, 4.47, 23.75], [-10.03, 8.46, 24.38], [-6.55, 5.48, 36.15], [-5.17, 6.69, 33.72], [-6.52, 5.49, 31.12], [-5.21, 6.66, 28.49], [-6.6, 5.85, 25.62], [-8.69, 7.79, 36.15], [-7.31, 0.52, 33.72], [-8.66, 7.8, 31.12], [-7.34, 0.52, 28.64], [-8.69, 8.08, 26.02], [-7.62, 2.39, 36.15], [-6.24, 3.61, 33.72], [-7.59, 2.4, 31.12], [-6.24, 3.66, 28.59], [-7.45, 2.57, 26.25], [-0.15, 7.02, 36.15], [-10.51, 8.24, 33.72], [-0.12, 7.03, 31.12], [-10.59, 8.15, 28.48], [-0.23, 6.77, 25.59], [-10.82, 1.62, 36.15], [-9.44, 2.84, 33.72], [-10.79, 1.63, 31.12], [-9.51, 2.77, 28.53], [-10.95, 1.48, 26.03], [-9.75, 4.71, 36.15], [-8.37, 5.92, 33.72], [-9.72, 4.72, 31.12], [-8.39, 5.88, 28.45], [-9.7, 4.55, 25.79], [-3.35, 6.25, 36.15], [-1.97, 7.46, 33.72], [-3.32, 6.26, 31.12], [-1.96, 7.42, 28.5], [-3.39, 6.27, 26.04], [-2.28, 0.85, 36.15], [-0.91, 2.06, 33.72], [-2.26, 0.86, 31.12], [-0.95, 2.01, 28.59], [-2.27, 0.7, 25.97], [-1.22, 3.94, 36.15], [-11.57, 5.15, 33.72], [-1.19, 3.95, 31.12], [-11.57, 5.12, 28.51], [-1.28, 3.78, 26.2], [-5.48, 0.08, 36.15], [-4.11, 1.29, 33.72], [-5.46, 0.09, 31.12], [-4.09, 1.31, 28.53], [-5.45, 0.19, 26.18], [-4.42, 3.16, 36.15], [-3.04, 4.38, 33.72], [-4.39, 3.17, 31.12], [-3.05, 4.41, 28.6], [-4.42, 3.39, 26.08]], "relaxed_positions_A": [[-0.75, 4.11, 7.05], [-0.75, 0.13, 7.05], [-3.59, 2.12, 7.52], [-5.92, 6.36, 7.7], [-2.77, 0.1, 7.91], [-2.77, 4.14, 7.91], [-11.67, 2.12, 8.01], [-2.29, 6.36, 8.12], [-4.6, 4.88, 9.08], [-4.6, 7.86, 9.07], [-1.86, 3.69, 9.79], [-1.86, 0.55, 9.79], [-5.1, 2.12, 10.46], [-3.07, 6.37, 10.55], [-5.84, 0.01, 10.87], [-5.84, 4.23, 10.87], [-2.85, 2.12, 11.23], [-0.72, 6.37, 11.17], [-4.06, 4.83, 12.07], [-4.06, 7.9, 12.07], [-1.13, 3.66, 12.75], [-1.13, 0.59, 12.75], [-3.7, 2.12, 13.57], [-5.77, 6.37, 13.63], [-2.93, 0.0, 13.93], [-2.93, 4.24, 13.93], [-0.09, 2.12, 14.23], [-2.17, 6.37, 14.29], [-4.74, 4.83, 15.11], [-4.74, 7.9, 15.11], [-1.81, 3.66, 15.79], [-1.81, 0.59, 15.79], [-5.1, 2.12, 16.6], [-3.03, 6.37, 16.67], [-5.87, 0.0, 16.97], [-5.87, 4.24, 16.97], [-2.84, 2.12, 17.27], [-0.76, 6.37, 17.33], [-4.06, 4.83, 18.15], [-4.06, 7.9, 18.15], [-1.13, 3.66, 18.83], [-1.13, 0.59, 18.83], [-3.6, 2.11, 19.72], [-5.78, 6.32, 19.71], [-2.93, 8.45, 20.0], [-2.92, 4.26, 20.05], [-11.68, 2.16, 20.14], [-2.14, 6.35, 20.39], [-4.82, 4.71, 21.15], [-4.71, 7.77, 21.27], [-2.03, 3.93, 22.12], [-1.96, 0.3, 22.01], [-5.18, 2.0, 22.52], [-2.79, 6.48, 22.83], [-5.9, 8.35, 23.06], [-5.89, 4.16, 22.99], [-3.0, 2.05, 23.16], [-0.33, 6.48, 23.43], [-4.6, 4.98, 24.73], [-4.08, 7.98, 24.5], [-6.62, 4.11, 7.05], [-6.62, 0.13, 7.05], [-9.45, 2.12, 7.52], [-0.05, 6.36, 7.7], [-8.63, 0.1, 7.91], [-8.63, 4.14, 7.91], [-5.81, 2.12, 8.01], [-8.16, 6.36, 8.12], [-10.47, 4.88, 9.08], [-10.47, 7.86, 9.07], [-7.73, 3.69, 9.79], [-7.73, 0.55, 9.79], [-10.96, 2.12, 10.46], [-8.94, 6.37, 10.55], [-11.71, 0.01, 10.87], [-11.7, 4.23, 10.87], [-8.71, 2.12, 11.23], [-6.59, 6.37, 11.17], [-9.93, 4.83, 12.07], [-9.93, 7.9, 12.07], [-6.99, 3.66, 12.75], [-6.99, 0.59, 12.75], [-9.56, 2.12, 13.57], [-11.64, 6.37, 13.63], [-8.8, 0.0, 13.93], [-8.8, 4.24, 13.93], [-5.96, 2.12, 14.23], [-8.04, 6.37, 14.29], [-10.61, 4.83, 15.11], [-10.61, 7.9, 15.11], [-7.68, 3.66, 15.79], [-7.68, 0.59, 15.79], [-10.97, 2.12, 16.6], [-8.89, 6.37, 16.67], [0.0, 0.0, 16.97], [0.0, 4.24, 16.97], [-8.71, 2.12, 17.27], [-6.63, 6.37, 17.33], [-9.93, 4.83, 18.15], [-9.93, 7.9, 18.15], [-6.99, 3.66, 18.83], [-6.99, 0.59, 18.83], [-9.46, 2.1, 19.62], [-11.62, 6.37, 19.7], [-8.76, 8.45, 20.01], [-8.78, 4.26, 20.04], [-5.94, 2.14, 20.26], [-8.04, 6.34, 20.41], [-10.73, 4.73, 21.07], [-10.61, 7.96, 21.18], [-7.56, 3.49, 21.74], [-7.75, 0.36, 21.98], [-11.1, 2.18, 22.42], [-9.0, 6.54, 22.83], [-0.01, 0.17, 23.01], [-0.01, 4.23, 23.1], [-8.84, 2.14, 23.23], [-6.72, 6.19, 23.43], [-9.63, 4.5, 23.78], [-10.0, 8.45, 24.41], [-6.55, 5.55, 36.19], [-5.17, 6.77, 33.76], [-6.52, 5.56, 31.16], [-5.21, 6.71, 28.48], [-6.56, 5.8, 25.64], [-8.68, 7.87, 36.19], [-7.3, 0.59, 33.76], [-8.65, 7.88, 31.16], [-7.31, 0.56, 28.66], [-8.68, 8.02, 26.08], [-7.62, 2.47, 36.19], [-6.24, 3.68, 33.76], [-7.59, 2.48, 31.16], [-6.22, 3.75, 28.63], [-7.49, 2.51, 26.33], [-0.15, 7.09, 36.19], [-10.5, 8.31, 33.76], [-0.12, 7.1, 31.16], [-10.64, 8.19, 28.49], [-0.23, 6.75, 25.61], [-10.82, 1.69, 36.19], [-9.44, 2.91, 33.76], [-10.79, 1.7, 31.16], [-9.55, 2.83, 28.58], [-10.94, 1.47, 26.1], [-9.75, 4.78, 36.19], [-8.37, 5.99, 33.76], [-9.72, 4.79, 31.16], [-8.37, 5.9, 28.51], [-9.65, 4.61, 25.84], [-3.35, 6.32, 36.19], [-1.97, 7.54, 33.76], [-3.32, 6.33, 31.16], [-1.98, 7.43, 28.55], [-3.34, 6.27, 26.04], [-2.28, 0.92, 36.19], [-0.9, 2.14, 33.76], [-2.25, 0.93, 31.16], [-0.94, 2.07, 28.7], [-2.18, 0.78, 26.16], [-1.21, 4.01, 36.19], [-11.57, 5.22, 33.76], [-1.19, 4.02, 31.16], [-11.53, 5.22, 28.55], [-1.21, 3.81, 26.28], [-5.48, 0.15, 36.19], [-4.1, 1.36, 33.76], [-5.45, 0.16, 31.16], [-4.13, 1.35, 28.59], [-5.42, 0.22, 26.15], [-4.41, 3.24, 36.19], [-3.04, 4.45, 33.76], [-4.39, 3.25, 31.16], [-3.08, 4.45, 28.64], [-4.41, 3.34, 26.17]], "largest_force_eV_per_A": 0.062}, "notes_on_the_results": {"warnings": ["The slab of LaYO₃ carries a field, by which its levels are put 0.16 eV lower at the interface than in its middle. The values are less sure for that.", "The crystals have begun to react or mix, and the values include that. These atoms have lost at least half of their shortest bonds to their own crystal, and are bonded to the other: 1 O of LaYO₃ (from La to Zr)."]}, "run_times": ["structure search with the learned potential PET-MAD and D3 (175 atoms): 288 s on 16 vCPUs (AMD EPYC).", "r²SCAN+rVV10 potentials and edges of a bulk crystal in our DFT code (20 atoms): 8 s on 16 vCPUs (AMD EPYC).", "HSE06 band edges of a bulk crystal in our DFT code (20 atoms): 29 s on 60 vCPUs (AMD EPYC).", "r²SCAN+rVV10 relaxation of a slab in our DFT code, 3 runs (55 to 175 atoms): 116 to 833 s each on 16 vCPUs (AMD EPYC, Intel Xeon).", "r²SCAN+rVV10 single point of a slab in our DFT code (175 atoms): 456 s on 60 vCPUs (Intel Xeon).", "r²SCAN+rVV10 single point of a slab in our DFT code, 2 runs (55 to 120 atoms): 77 to 186 s each on 16 vCPUs (AMD EPYC)."]}